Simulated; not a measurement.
{"formula": "Sr6Ir(CN2)2N3", "space_group": "P2_12_12", "property": "effective masses", "method": {"name": "r²SCAN without spin–orbit coupling or phonons, as the bare bands' conductivity masses, averaged over each edge's carriers at 300 K", "program": "The DFT code and BoltzTraP2 26.3.1"}, "notes": ["A carrier's mass is the harmonic mean over directions.", "The distance to the next band is the least at one k-point, among the states within 0.1 eV of the edge.", "Spin–orbit coupling on its heavy atoms can change the masses markedly.", "The moments are held in their order, which a real crystal may have lost at 300 K. Another order, even of nearly the same energy, can halve or double a heavy mass.", "Values are capped at 50 mₑ. A heavier mass is only rough, and the interpolation's noise can make it far too light.", "The remaining notes are on the crystal's structure and ground state.", "With spin–orbit coupling a gap in r²SCAN is usually too narrow, so it needn't be nearer the real one than the gap without.", "The magnetic orders were compared without spin–orbit coupling, which is strong on Ir, and can change which is lowest.", "r²SCAN can choose the wrong magnetic order, or give one to a crystal that really has none."], "caution": "Some of these results are doubtful; see the notes after them.", "structure": {"cell": {"a": 9.947, "b": 14.644, "c": 3.866}, "sites": [["Sr", "4c", 0.0698, 0.3898, 0.4423], ["Sr", "4c", 0.0938, 0.836, 0.9918], ["Sr", "4c", 0.2444, 0.5591, 0.9437], ["Ir", "2a", 0, 0, 0.5196], ["C", "4c", 0.2287, 0.2212, 0.6825], ["N", "2b", 0, 0.5, 0.9366], ["N", "4c", 0.1348, 0.2483, 0.8619], ["N", "4c", 0.1691, 0.6948, 0.4689], ["N", "4c", 0.1772, 0.9444, 0.5266]], "relaxed_in": "r²SCAN", "starting_structure": "a guess, made by putting other elements into another crystal's structure, and relaxing or resizing it with learned potentials"}, "values": {"electron_mass_mₑ": 8.4, "electron_masses_by_direction_mₑ": {"along a": 5.3, "along c": 11, "along b": 13}, "electron_density_of_states_mass_mₑ": 12, "effective_density_of_conduction_states_at_300_K_per_cm3": 1.1e+21, "distance_to_the_next_conduction_band_of_its_spin_eV": 0.0, "hole_mass_mₑ": 13, "hole_masses_by_direction_mₑ": {"along a": 5.3, "along c": 43, "along b": "over 50"}, "hole_density_of_states_mass_mₑ": 14, "effective_density_of_valence_states_at_300_K_per_cm3": 1.4e+21, "distance_to_the_next_valence_band_of_its_spin_eV": 0.0}, "ground_state": {"method": "r²SCAN", "program": "dft", "energy_above_hull_meV_per_atom": 0, "magnetic_order": "antiferromagnetic"}, "notes_on_the_results": {"notes": ["Two bands of one spin meet at the conduction bottom, to within 5 meV.", "Holes: 5.27 mₑ along a, 43.2 along c and 68 along b, with a harmonic mean of 13.2. Their density-of-states mass, with all bands and valleys, is 14.5 mₑ. At the edge's own wavevector, the next band of its spin lies 0.01 eV lower. Among the states within 0.1 eV of the edge, that vertical distance falls to zero.", "The magnetic cell is twice as large as the crystal's primitive cell. That folds the bands, so the next band can be the same one, brought from another wavevector.", "The remaining notes are on the crystal's structure and ground state.", "The ground state's band edges weren't searched for again with spin–orbit coupling, so its gap with that may be too wide.", "Without a U, the gap in r²SCAN of a compound with moments on an open d shell can be several times too narrow."], "on_the_method": {"known_error": "We have no test on magnets or on bands as narrow as its electrons' and holes', whose masses depend strongly on the functional, and whose real carriers often hop as small polarons."}}, "run_times": {"this_property": ["r²SCAN single point with band energies, 9 runs (64 atoms, 36 k-points, spin-polarised): from 58 s (bands at 1 k-point) to 11 min (bands at 160 k-points) on 16 vCPUs (AMD EPYC), summing to 69 min.", "BoltzTraP2, band interpolation and Boltzmann transport (64 atoms, 24 bands, 394 irreducible k-points): 8 s on 4 vCPUs (AMD EPYC).", "Together these used 19 vCPU-hours."]}}